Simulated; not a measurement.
{"formula": "K4BaF6", "space_group": "R-3c", "property": "orbital make-up of the electronic states", "method": {"name": "r²SCAN, with Löwdin's projections of the states", "program": "our DFT code", "known_error": "In our tests on 61 crystals, our DFT code and VASP agreed within 0.05 eV on a centre and 1 point on a share nine times in ten, but another choice of orbitals often changes a share by 10 to 60% of itself, and typically moves a centre by 0.1 eV, or by 0.3 for an early metal's d and 0.7 for a metal's p."}, "notes": ["Our DFT code projects the states on free atoms' orbitals, made orthogonal by Löwdin's method, and our own script averages over energy, so counts and shares are approximate.", "A shell's centre is the mean energy of the middle 80% of its filled states, over all its element's atoms, and its marks are the means around their 10% and 90% points. Its count includes its share of the bonds, so a formally empty shell has one too.", "What a shell has below the lowest energy that is counted, as in the 2s bands of N, O and F, is left out, so its count can be short.", "Energies are from the valence-band top, and states are counted down to −12 eV, or −17 for K 3p and Ba 5p. A shell may have gaps between its marks, so its centre is a mean and needn't be a level. Weight in a distant band can pull a mark far out, and the centre too.", "The shares of the highest filled and the lowest empty state are means over any states that are degenerate with them. Those within 0.3 eV can differ, since a flatter band nearby can outweigh that state.", "The empty d shell of Ba is projected on for the shares, and not for the counts.", "The d shell of Ba is wide enough to take in part of the neighbours' states, so its weight in the filled states can be too high.", "These states are calculated without spin–orbit coupling, which would split Ba 5p.", "The remaining notes are on the crystal's structure and ground state.", "The gap of a halide in r²SCAN is typically 25 to 35% too narrow, by our tests."], "caution": "Some of these results are doubtful; see the notes after them.", "values": {"filled_shells": {"K 3p": {"electrons_per_atom": 6.0, "centre_eV": -10.39, "lower_mark_eV": -10.5, "upper_mark_eV": -10.3}, "Ba 5p": {"electrons_per_atom": 5.9, "centre_eV": -8.59, "lower_mark_eV": -8.6, "upper_mark_eV": -6.5}, "F 2p": {"electrons_per_atom": 5.8, "centre_eV": -0.72, "lower_mark_eV": -1.2, "upper_mark_eV": -0.2}}, "shares_within_0.3_eV_of_the_valence_band_top_percent": {"F 2p": 93, "the rest": 7}, "shares_within_0.3_eV_of_the_conduction_band_bottom_percent": {"Ba 5d": 2, "F 2p": 1, "the rest": 97}, "shares_of_the_highest_filled_state_percent": {"F 2p": 93, "the rest": 7}, "shares_of_the_lowest_empty_state_percent": {"Ba 5d": 2, "the rest": 98}}, "structure": {"cell": {"a": 10.868, "c": 13.411}, "sites": [["K", "6a", 0, 0, 0.25], ["K", "18e", 0.3461, 0, 0.25], ["Ba", "6b", 0, 0, 0], ["F", "36f", 0.0354, 0.1982, 0.3853]], "relaxed_in": "r²SCAN", "starting_structure": "a guess, made by putting other elements into a known structure and scaling its cell"}, "ground_state": {"method": "r²SCAN", "program": "our DFT code", "energy_above_hull_meV_per_atom": 136, "magnetic_order": "none"}, "notes_on_the_results": {"notes": ["The highest energy at which K 3p holds most of the states is −10.21 eV, and the next band begins 1.50 eV above that. The highest energy at which Ba 5p holds most of the states is −8.41 eV, and the next band begins 7.10 eV above that.", "The rest of the states lies in shells that aren't named, such as most elements' outer s, or in no orbital, as between the atoms. At the conduction-band bottom it is so large that the named shells are a poor description. Most metals' empty p shells aren't projected on, so their neighbours' counts and shares take in part of that weight."]}, "run_times": {"this_property": ["Our DFT code, r²SCAN single point with density of states, 2 runs (22 atoms, 4×4×4 k-mesh, 8×8×8 k-mesh for the density of states): 43 to 48 s each on 16 vCPUs (Intel Xeon).", "Of these, the runs added for the analysis of the shells (methods run: r²SCAN) used 13 vCPU-minutes.", "Of these, the runs added for the analysis of the band edges (methods run: r²SCAN) used 11 vCPU-minutes.", "A calculation may also rest on runs that weren't added for it."]}}